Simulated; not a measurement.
{"reaction": "Ir(EtCp)(CO)2 + Cl → Ir(cyclo[C(CHCH3)CHCHCHCH])(CO)2 + HCl", "what": "Abstraction in the gas: Cl takes H from C.", "abbreviations": {"EtCp": "ethylcyclopentadienyl, C7H9"}, "about": "One reaction of two uncharged molecules in the gas. The first is a precursor for atomic layer or chemical vapour deposition, a fragment of one or the product of its earlier exchanges, and the other a co-reactant, etchant, by-product or radical that it may meet. Such reactions run where doses overlap, and are only analogues of those on a surface. The reaction was listed by rule, so the same pair may react faster in another way, and its molecules may never have been made. Each is taken as a monomer, though some, such as BH3 and many of Al's, dimerise. Formulas show which atoms are joined, and no multiple bonds.", "method": {"program": "PySCF 2.15.1, in Gaussian basis sets with density fitting. Elements beyond Kr have scalar-relativistic core potentials, and lighter ones no relativity.", "search": "The learned potential OrbMol-v2 searched each molecule's shapes, conformers and spins. It sought the path from random guesses with the bonds half made, and by drawing the free molecules together, and followed each saddle down on both sides. Isomers of one complex are taken to interconvert freely.", "structures": "The lowest few forms of each molecule and the lowest path's saddles were relaxed in ωB97X-D3(BJ), in def2-TZVP with def2-SVP on C and H. So were that path's intermediates, and the reactants' complex and the deepest one where the potential binds them by over 34 kJ/mol, in one whole spin. That functional also gave the harmonic vibrations (by finite differences), the dipoles, the Mayer bond orders and the Hirshfeld charges, whose free atoms are spherical, spin-restricted Hartree–Fock ones.", "energies": "Single points on those structures in def2-TZVPD, with no counterpoise correction. ωB97M-V is the main method, and each molecule has the spin that is lowest in it. Open shells are unrestricted, and so is a singlet saddle, pair's complex or molecule with a partly filled d shell, where ωB97X-D3(BJ) finds that lower. Those states were tested for stability only in that functional, from which the others start. The d⁰ molecules of Cr, Ru and Os were tested too, unless a doubt says otherwise, but are taken as open shells only where all four functionals prefer that by 8 kJ/mol or more, since exact exchange favours it. Other singlet molecules are restricted and untested. r²SCAN has no exact exchange, and usually puts barriers too low. Spin–orbit coupling is left out, but for the levels of free O, OH and halogen atoms, which are from separate first-order PBE0 runs in our DFT code.", "thermal_terms": "Ideal gases at 1 bar, of rigid rotors with unscaled harmonic vibrations, each in one conformer. The entropy of modes under about 100 cm⁻¹ is damped by Grimme's formula. All the methods share these terms.", "rates": "Transition-state theory from the free reactants over each saddle, with Eckart's tunnelling. That is in series with their meeting, as hard spheres 5 Å across, and with the products' parting, by detailed balance with such a meeting (or for a single product, with its falling apart at kT/h). They're forward rates, in the limit of high pressure, with any complex in a steady state. An error of 10 kJ/mol changes one eightfold at 300 °C. The shared entropies' error can be tenfold too, and isn't in the spread."}, "known_errors": ["Against measurements on small molecules, ωB97M-V missed three of our five marks. Its reaction enthalpies are off by 7 kJ/mol on average (8%) in 27 cases with no transition metal, which passed, and by 20 (24%) in 14 with one, which missed. Its 16 rates of abstraction are off threefold on average, which passed. Its 12 other rates are off twentyfold, and their changes between like cases by 106%, which missed. The worst are its only two of transition metals: Ti(NMe2)4 with NH3 is ten million times too slow, for no known reason, and Fe(CO)4 with H2, which changes spin, 20,000 times too fast. Its 20 activation energies are off by 7 kJ/mol (42%), which missed. In that order CCSD(T), which lacks that Ti case, is off by 6%, 16%, elevenfold, eightfold and 21%. Four more cases have no calculated rate. Nearly all the rates are of silanes and germanes, and none is of Mo, W, Ru, Rh or Ir, nor of an exchange between centres, a silylation, an addition to an oxo or a transfer of O.", "In 47 random cases with a rate, most of them small, a separate search from other random starts gave one over ten times higher in 1 (2%), by 300,000 times, and over ten times lower in 2.", "DFT refines only the potential's lowest saddle for a stage, unless that fails. "], "molecules": {"Ir(EtCp)(CO)2": {"spin": "singlet", "reacting_bonds": ["C–H 1.10 Å, order 0.94"], "charges_e": ["Ir +0.04", "C -0.07"], "dipole_D": 3.84, "symmetry_number": 1}, "Cl": {"spin": "doublet", "dipole_D": 0.0, "symmetry_number": 1}, "Ir(cyclo[C(CHCH3)CHCHCHCH])(CO)2": {"spin": "doublet", "charges_e": ["Ir +0.05"], "dipole_D": 3.31, "symmetry_number": 1}, "HCl": {"spin": "singlet", "reacting_bonds": ["Cl–H 1.28 Å, order 0.99"], "charges_e": ["Cl -0.13"], "dipole_D": 1.26, "symmetry_number": 1}}, "reaction_enthalpy_at_298_K_kJ_mol": {"ωB97M-V": -58.6, "PW6B95-D3(BJ)": -68.8, "PBE0-D3(BJ)": -69.5, "r²SCAN-D4": -83.2, "range": "24.6 kJ/mol, 35% of their mean size", "signs": "agree"}, "of_which_zero_point_kJ_mol": -19.8, "reaction_entropy_at_298_K_J_mol_K": 37.5, "ωB97M-V_reaction_free_energy_at_1_bar_kJ_mol": {"100 °C": -72.5, "200 °C": -76.3, "300 °C": -80.2, "400 °C": -84.0}, "paths": [{"whole_spin": "doublet", "tries": 88, "path": "The lowest found. A lower one may exist.", "stages": [{"no_barrier": "On the potential the free reactants can fall together into the products' complex with no barrier. ωB97X-D3(BJ) single points at 20 places on that approach, from +7 to -53 kJ/mol over those molecules in their lowest spins, show none over 4 kJ/mol, though one between two of them wouldn't show, and that functional and basis tend to bind more than ωB97M-V does."}], "lowest_complexes_found": [{"what": "the reactants' complex", "enthalpy_over_the_free_reactants_at_298_K_kJ_mol": {"ωB97M-V": -141.4, "PW6B95-D3(BJ)": -139.8, "PBE0-D3(BJ)": -138.0, "r²SCAN-D4": -145.8, "range": "7.8 kJ/mol, 6% of their mean size", "signs": "agree"}, "entropy_at_298_K_J_mol_K": -121.9, "parting": ["C–H 1.10 Å, order 0.92"], "forming": ["Cl–H 2.75 Å, order 0.02"], "other_bonds_between_the_two": ["Ir–Cl 2.66 Å, order 0.57"], "charge_on_the_first_reactants_atoms_e": 0.4, "spin_on_them": 0.7}]}], "rates": {"no_saddle": "The methods enter only by the reaction's free energy, so their agreement says nothing of the rate's error.", "°C": [100, 200, 300, 400], "log10_rate_constant_cm3_per_molecule_and_s": {"hard spheres": [-9.4, -9.4, -9.3, -9.3]}, "ωB97M-V_log10_chance_per_collision": [0.0, 0.0, 0.0, 0.0], "ωB97M-V_limited_at_300_°C_by": "the reactants' meeting, so this is only a ceiling, and the need to line up can make the real rate far lower"}, "run_times": ["search over shapes, conformers and spins, with the learned potential OrbMol-v2, 3 runs (2 to 21 atoms): 10 to 194 s each on 4 vCPUs (AMD EPYC).", "ωB97X-D3(BJ) relaxations and vibrations, and single points in four functionals, in PySCF, 2 runs (20 to 21 atoms): 3,504 to 4,526 s each on 8 vCPUs (AMD EPYC).", "ωB97X-D3(BJ) relaxations and vibrations, and single points in four functionals, in PySCF, 2 runs (1 to 2 atoms): 4 to 8 s each on 4 vCPUs (AMD EPYC).", "search for a reaction's path, with the learned potential OrbMol-v2 (22 atoms): 575 s on 16 vCPUs (Intel Xeon).", "ωB97X-D3(BJ) single points along a path, in PySCF (22 atoms): 1,878 s on 16 vCPUs (AMD EPYC).", "ωB97X-D3(BJ) relaxation of a complex, its vibrations, and single points in four functionals, in PySCF (22 atoms): 4,223 s on 16 vCPUs (AMD EPYC)."]}